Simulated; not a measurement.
{"formula": "SnTa3Te6", "space_group": "P6_3/mcm", "property": "Bader charges", "method": {"name": "r²SCAN+rVV10, with Bader's analysis of the density", "program": "our DFT code", "known_error": "In our tests on over 100 crystals, our DFT code's and VASP's mean charges of an element differed by 0.01 e in the median, and by about 0.3 e at most, in perchlorates, where our DFT code's match a calculation with all the electrons."}, "notes": ["A Bader charge is not an oxidation state: in a salt it's usually smaller, and in an alloy it also counts how the atoms share the space.", "Our own script averages the atoms' charges, and gives any maximum of the density on a bond between two like atoms of a non-metal or metalloid to those atoms.", "Electrons between the atoms, as in an electride, count as an atom's unless the density has a maximum there.", "The values leave out spin–orbit coupling."], "structure": {"cell": {"a": 6.443, "c": 15.98}, "sites": [["Sn", "2b", 0, 0, 0], ["Ta", "2a", 0, 0, 0.25], ["Ta", "4c", "1/3", "2/3", 0.25], ["Te", "12k", 0.3382, 0, 0.1382]], "relaxed_in": "r²SCAN+rVV10", "starting_structure": "a guess, made by putting other elements into another crystal's structure, and relaxing or resizing it with learned potentials"}, "values": {"mean_charges_e": {"Sn": 0.76, "Ta": 1.22, "Te": -0.74}, "mean_basin_volumes_Å3": {"Sn": 26.8, "Ta": 16.5, "Te": 35.0}}, "ground_state": {"method": "r²SCAN+rVV10", "program": "our DFT code", "energy_above_hull_meV_per_atom": 73, "magnetic_order": "none"}, "run_times": {"this_property": ["Our DFT code, r²SCAN+rVV10 single point with Bader charges (20 atoms, 256 k-points): 37 s on 16 vCPUs (Intel Xeon)."]}}